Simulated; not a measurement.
{"formula": "La3AuGe2", "space_group": "Pnma", "property": "orbital make-up of the electronic states", "method": {"name": "r²SCAN, with Löwdin's projections of the states", "program": "our DFT code", "known_error": "In our tests on 61 crystals, our DFT code and VASP agreed within 0.05 eV on a centre and 1 point on a share nine times in ten, but another choice of orbitals often changes a share by 10 to 60% of itself, and typically moves a centre by 0.1 eV, or by 0.3 for an early metal's d and 0.7 for a metal's p."}, "notes": ["Our DFT code projects the states on free atoms' orbitals, made orthogonal by Löwdin's method, and our own script averages over energy, so counts and shares are approximate.", "A shell's centre is the mean energy of the middle 80% of its filled states, over all its element's atoms, and its marks are the means around their 10% and 90% points. Its count includes its share of the bonds, so a formally empty shell has one too.", "Energies are from the Fermi level, and states are counted down to −12 eV, or −17 for La 5d, Ge 4s and Ge 4p. A shell may have gaps between its marks, so its centre is a mean and needn't be a level. Weight in a distant band can pull a mark far out, and the centre too.", "Densities of states are of both spins, and are converged to about 5%, except beside narrow peaks and in dips. Those at the Fermi level are averaged over about 0.1 eV, so beside a steep edge they take in its tail.", "The rest of the states lies in shells that aren't named, such as most elements' outer s, or in no orbital, as between the atoms. Most metals' empty p shells aren't projected on, so their neighbours' counts and shares take in part of that weight.", "The d shell of La is wide enough to take in part of the neighbours' states, so its weight in the filled states and at the Fermi level can be too high.", "The f shell of La is empty in the free atom, so its count is mixed in from other states, and its weight in the filled states and at the Fermi level depends much on the projection.", "These states are calculated without spin–orbit coupling, which would split Au 5d.", "The remaining notes are on the crystal's structure and ground state.", "r²SCAN can give a metal moments that are too large, or that the real one lacks, and can choose the wrong order."], "structure": {"cell": {"a": 12.323, "b": 4.462, "c": 12.225}, "sites": [["La", "4c", 0.0544, 0.25, 0.125], ["La", "4c", 0.2056, 0.25, 0.8097], ["La", "4c", 0.3749, 0.25, 0.0617], ["Au", "4c", 0.1295, 0.25, 0.3722], ["Ge", "4c", 0.311, 0.25, 0.5017], ["Ge", "4c", 0.4809, 0.25, 0.8161]], "relaxed_in": "r²SCAN", "starting_structure": "a guess, made by putting other elements into a known structure and scaling its cell"}, "values": {"filled_shells": {"La 5d": {"electrons_per_atom": 2.1, "centre_eV": -1.98, "lower_mark_eV": -6.5, "upper_mark_eV": -0.3}, "La 4f": {"electrons_per_atom": 0.2, "centre_eV": -1.55, "lower_mark_eV": -5.4, "upper_mark_eV": -0.3}, "Au 5d": {"electrons_per_atom": 9.5, "centre_eV": -5.3, "lower_mark_eV": -5.9, "upper_mark_eV": -4.5}, "Ge 4s": {"electrons_per_atom": 1.4, "centre_eV": -8.21, "lower_mark_eV": -9.0, "upper_mark_eV": -4.9}, "Ge 4p": {"electrons_per_atom": 3.0, "centre_eV": -1.84, "lower_mark_eV": -4.5, "upper_mark_eV": -0.8}}, "states_at_the_fermi_level_per_eV_per_atom": 0.48, "mean_states_per_eV_per_atom_in_ranges_from_the_fermi_level": {"−1.5 to 0 eV": 0.74, "−0.3 to 0 eV": 0.39, "0 to 0.3 eV": 0.7, "0 to 1.5 eV": 0.84}, "shares_at_the_fermi_level_percent": {"La 5d": 69, "Ge 4p": 11, "La 4f": 7, "Au 5d": 2, "Ge 4s": 1, "the rest": 10}, "states_at_the_fermi_level_per_eV_per_atom_of_its_element": {"La 5d": 0.66, "La 4f": 0.068, "Au 5d": 0.064, "Ge 4s": 0.009, "Ge 4p": 0.16}}, "ground_state": {"method": "r²SCAN", "program": "our DFT code", "energy_above_hull_meV_per_atom": 63, "magnetic_order": "ferromagnetic"}, "notes_on_the_results": {"notes": ["Within 1.5 eV of the Fermi level the density of states, per eV and atom and averaged over about 0.1 eV, is highest (1.35) at the upper end of that range. Within 1.5 eV of the Fermi level it is lowest (0.38) at −0.20 eV."]}, "run_times": {"this_property": ["Our DFT code, r²SCAN single point with density of states (24 atoms, 72 k-points, 540-point k-mesh for the density of states, spin-polarised): 10 min on 16 vCPUs (Intel Xeon)."]}}